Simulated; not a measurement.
{"formula": "YPt4Al", "space_group": "Cmmm", "property": "orbital make-up of the electronic states", "method": {"name": "r²SCAN, with Löwdin's projections of the states", "program": "our DFT code", "known_error": "In our tests on 61 crystals, our DFT code and VASP agreed within 0.05 eV on a centre and 1 point on a share nine times in ten, but another choice of orbitals often changes a share by 10 to 60% of itself, and typically moves a centre by 0.1 eV, or by 0.3 for an early metal's d and 0.7 for a metal's p."}, "notes": ["Our DFT code projects the states on free atoms' orbitals, made orthogonal by Löwdin's method, and our own script averages over energy, so counts and shares are approximate.", "A shell's centre is the mean energy of the middle 80% of its filled states, over all its element's atoms, and its marks are the means around their 10% and 90% points. Its count includes its share of the bonds, so a formally empty shell has one too.", "Energies are from the Fermi level, and states are counted down to −12 eV, or −17 for Y 4d and Al 3p. A shell may have gaps between its marks, so its centre is a mean and needn't be a level. Weight in a distant band can pull a mark far out, and the centre too.", "Densities of states are of both spins, and are converged to about 5%, except beside narrow peaks and in dips. Those at the Fermi level are averaged over about 0.1 eV, so beside a steep edge they take in its tail.", "The rest of the states lies in shells that aren't named, such as most elements' outer s, or in no orbital, as between the atoms. Most metals' empty p shells aren't projected on, so their neighbours' counts and shares take in part of that weight.", "The d shell of Y is wide enough to take in part of the neighbours' states, so its weight in the filled states and at the Fermi level can be too high.", "These states are calculated without spin–orbit coupling, which would split Pt 5d."], "structure": {"cell": {"a": 5.493, "b": 8.652, "c": 4.426}, "sites": [["Y", "2a", 0, 0, 0], ["Pt", "4f", 0.25, 0.25, 0.5], ["Pt", "4i", 0, 0.3373, 0], ["Al", "2c", 0.5, 0, 0.5]], "relaxed_in": "r²SCAN", "starting_structure": "a guess, made by putting other elements into a known structure and scaling its cell"}, "values": {"filled_shells": {"Y 4d": {"electrons_per_atom": 1.9, "centre_eV": -3.2, "lower_mark_eV": -6.3, "upper_mark_eV": -0.6}, "Pt 5d": {"electrons_per_atom": 9.0, "centre_eV": -3.5, "lower_mark_eV": -5.8, "upper_mark_eV": -1.3}, "Al 3p": {"electrons_per_atom": 2.2, "centre_eV": -4.37, "lower_mark_eV": -7.3, "upper_mark_eV": -1.0}}, "states_at_the_fermi_level_per_eV_per_atom": 0.3, "mean_states_per_eV_per_atom_in_ranges_from_the_fermi_level": {"−1.5 to 0 eV": 0.74, "−0.3 to 0 eV": 0.31, "0 to 0.3 eV": 0.32, "0 to 1.5 eV": 0.43}, "shares_at_the_fermi_level_percent": {"Pt 5d": 48, "Y 4d": 17, "Al 3p": 9, "the rest": 26}, "states_at_the_fermi_level_per_eV_per_atom_of_its_element": {"Y 4d": 0.31, "Pt 5d": 0.22, "Al 3p": 0.17}}, "ground_state": {"method": "r²SCAN", "program": "our DFT code", "energy_above_hull_meV_per_atom": 42, "magnetic_order": "none"}, "notes_on_the_results": {"notes": ["Within 1.5 eV of the Fermi level the density of states, per eV and atom and averaged over about 0.1 eV, is highest (1.43) at the lower end of that range. Within 1.5 eV of the Fermi level it is lowest (0.30) at −0.05 eV."]}, "run_times": {"this_property": ["Our DFT code, r²SCAN single point with density of states (6 atoms, 8×8×8 k-mesh, 2,940-point k-mesh for the density of states): 14 s on 16 vCPUs (AMD EPYC)."]}}